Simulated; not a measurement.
{"series": "Adsorption of aldehydes and ketones on bare α-MoO₃(010)", "what_changes": "the groups on the carbonyl", "about": "These values are gathered from the members' own records, and the series may have further members that aren't given here. A pair of members is compared in the methods that have both. The methods disagree on it if two put it in opposite orders, each by more than any stated margin, and it's otherwise too close to tell if one is within that margin. Signs are counted likewise. A percentage is null where the mean size is within the margin. Agreement between methods doesn't show that they're right.", "quantities": [{"quantity": "adsorption energy, in eV", "methods_and_checks": ["Plane-wave PAW DFT, with one adsorbate in a periodic slab's cell. A learned potential proposed the poses, r²SCAN+rVV10 relaxed the best, and the other functionals took its lowest structure, which they relaxed again on metals and left as it was elsewhere, so another form may be lower in them. Each value is for the lowest structure found in which the adsorbate stays whole, counted from the clean slab and the free adsorbate, and is negative for binding. A member that reacted in every start, or in effect in its lowest structure, is missing. Reactions weren't searched for and no barrier was calculated, so a member with no remark on a lower product may be only metastable too. Members can also differ in their cell, as each one's coverage shows, and unlike surfaces in their slab's thickness and in how fully they're ended."], "members": [{"member": "MeCHO", "note": "0.8 per nm²; no bond to the surface; the search also met a lower product of a reaction, at -1.22 eV in r²SCAN+rVV10", "r²SCAN+rVV10": -0.5, "rev-vdW-DF2": -0.35, "RPBE-D3": -0.29, "HSE06-D3": -0.36, "ωB97M-V": -0.47}, {"member": "acetone", "note": "0.8 per nm²; no bond to the surface", "r²SCAN+rVV10": -0.56, "rev-vdW-DF2": -0.41, "RPBE-D3": -0.36, "HSE06-D3": -0.43, "ωB97M-V": -0.54}, {"member": "butanal", "note": "0.8 per nm²; no bond to the surface", "r²SCAN+rVV10": -0.52, "rev-vdW-DF2": -0.38, "RPBE-D3": -0.34, "HSE06-D3": -0.4, "ωB97M-V": -0.5}, {"member": "benzaldehyde", "note": "0.8 per nm²; no bond to the surface", "r²SCAN+rVV10": -0.53, "rev-vdW-DF2": -0.38, "RPBE-D3": -0.37, "HSE06-D3": -0.43, "ωB97M-V": -0.51}], "agreement": {"margin": 0.05, "all methods": {"on_each_member's_sign": {"agree": 4, "disagree": 0}, "on_each_pair's_order": {"agree": 1, "disagree": 0, "too_close_to_tell": 5}}, "rev-vdW-DF2 against r²SCAN+rVV10": {"on_each_member's_sign": {"agree": 4, "disagree": 0}, "on_each_pair's_order": {"agree": 1, "disagree": 0, "too_close_to_tell": 5}, "mean_difference": 0.148, "mean_absolute_difference_as_percent_of_the_mean_size": 28.0, "mean_absolute_difference_in_changes_between_members_as_percent_of_their_mean_size": null}, "RPBE-D3 against r²SCAN+rVV10": {"on_each_member's_sign": {"agree": 4, "disagree": 0}, "on_each_pair's_order": {"agree": 1, "disagree": 0, "too_close_to_tell": 5}, "mean_difference": 0.188, "mean_absolute_difference_as_percent_of_the_mean_size": 35.5, "mean_absolute_difference_in_changes_between_members_as_percent_of_their_mean_size": null}, "HSE06-D3 against r²SCAN+rVV10": {"on_each_member's_sign": {"agree": 4, "disagree": 0}, "on_each_pair's_order": {"agree": 1, "disagree": 0, "too_close_to_tell": 5}, "mean_difference": 0.123, "mean_absolute_difference_as_percent_of_the_mean_size": 23.2, "mean_absolute_difference_in_changes_between_members_as_percent_of_their_mean_size": null}, "ωB97M-V against r²SCAN+rVV10": {"on_each_member's_sign": {"agree": 4, "disagree": 0}, "on_each_pair's_order": {"agree": 1, "disagree": 0, "too_close_to_tell": 5}, "mean_difference": 0.0225, "mean_absolute_difference_as_percent_of_the_mean_size": 4.3, "mean_absolute_difference_in_changes_between_members_as_percent_of_their_mean_size": null}}}]}